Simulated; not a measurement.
{"formula": "Ga4CO4", "space_group": "Cmc2_1", "property": "band gap", "method": {"name": "HSE06, without phonons or spin–orbit coupling, but for the values that name the coupling", "program": "dft", "known_error": "In our tests on crystals other than halides to which it gave 4 to 6 eV, HSE06 missed 14 measured band gaps by 0.4 eV on average, nearly always too narrow, and 28 edges of absorption by as much, either way."}, "values": {"band_gap_eV": 4.2, "gap_type": "direct", "valence_top_at": "Γ", "conduction_bottom_at": "Γ", "least_direct_gap_eV": 4.2, "band_gap_with_spin_orbit_eV": 4.2}, "structure": {"cell": {"a": 5.952, "b": 8.778, "c": 9.356}, "sites": [["Ga", "4a", 0, 0.061, 0], ["Ga", "4a", 0, 0.3967, 0.0773], ["Ga", "8b", 0.2346, 0.3302, 0.7834], ["C", "4a", 0, 0.1967, 0.1688], ["O", "4a", 0, 0.1886, 0.8351], ["O", "4a", 0, 0.436, 0.6932], ["O", "8b", 0.2436, 0.069, 0.4615]], "relaxed_in": "r²SCAN", "starting_structure": "a guess, made by putting other elements into another crystal's structure, and relaxing or resizing it with learned potentials"}, "ground_state": {"method": "r²SCAN", "program": "dft", "energy_above_hull_meV_per_atom": 62, "band_gap_eV": 3.25, "magnetic_order": "none"}, "notes_on_the_results": {"notes": ["Spin–orbit coupling doesn't change the gap in r²SCAN on this structure, and so is taken not to change HSE06's."]}, "run_times": {"this_property": ["HSE06 single point (18 atoms, 32 k-points): 16 s on 16 vCPUs (AMD EPYC).", "r²SCAN+SOC single point with band energies (18 atoms, 48 k-points, with a search for the band edges over many further k-points): 55 s on 16 vCPUs (AMD EPYC).", "Together these used 19 vCPU-minutes.", "Of these, the runs added for a study of the band edges with spin–orbit coupling (methods run: r²SCAN+SOC) used 15 vCPU-minutes.", "A calculation may also rest on runs that weren't added for it."]}}